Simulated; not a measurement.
{"material": "R-3m Ca₂PI(0001) on Fd-3m La₂Zr₂O₇(110)", "family": "junctions of semiconductors and insulators", "design": {"substrate": "La2Zr2O7", "film": "Ca2PI", "fit": 1}, "method": "One abrupt interface between two stoichiometric slabs in vacuum, at 0 K, with the film strained to the substrate. Indices are on the axes of each space group's standard setting. Each crystal was relaxed beforehand in r²SCAN+rVV10 in VASP. The learned potential PET-MAD ranked its faces and endings, and with D3 chose the arrangement, and but for magnetic metals and some other magnets set the film's thinning and inner displacements and each slab's far face, which DFT holds as they are. r²SCAN+rVV10 in our DFT code (PAW, 480 eV, dipole correction) relaxed up to 6 Å on each side of the interface, and the same atoms of each slab alone, for up to three pairs of endings. The values are those of the pair with the highest work of separation less the cost of its two cuts, which is the potential's less what the bare slabs gain in DFT. Band edges are those of the unstrained bulk crystals in HSE06, plus any spin–orbit shift from r²SCAN in VASP, lined up by the atoms' potentials in each slab's middle, and followed to the interface along any field there.", "check_against_measurements": {"summary": "The valence offsets were compared with published measurements on 103 pairs, whatever face was measured, and the conduction offsets on 40, many of them derived from measured gaps. They were 0.91 and 0.93 eV off (root mean square). Half of the valence offsets were within 0.38 eV, but 19 missed by over 1 eV, and the worst by 3.9 eV. Sorted afterwards, those with a face that is said to be made neutral by a partly filled plane, or with a warning of a field, did no better than predicting no change, and those with a gap of over 6 eV were about 1.2 eV off. The work and the dipole are unchecked. About a fifth of the library was added after this comparison: most of its magnets, ordered alloys and semimetals, every crystal of over 24 atoms, and those with Pr, Nd or a noble gas.", "properties": {"valence offset": {"bar": "missed, with a mean error in a change of 0.92 eV, against a bar of 0.35 and 1.76 for predicting no change", "least_change_taken_as_resolved": "0.95 eV"}, "conduction offset": {"bar": "missed, with a mean error in a change of 0.70 eV, against a bar of 0.35 and 1.42 for predicting no change", "least_change_taken_as_resolved": "0.95 eV"}}}, "known_limit": "Our DFT code often warns that a k-mesh, which is shifted off Γ, lacks the crystal's symmetry. For 107 bulk crystals with that warning, the HSE06 gaps were within 0.1 eV of VASP's. Its effect on the slabs is untested.", "warnings": ["Nothing tests how far the two crystals would react in time, or whether this interface could be grown. Other faces, endings or oxygen contents can give very different values."], "caution": "Some of these results are doubtful; see the notes after them.", "substrate": {"formula": "La2Zr2O7", "space_group": "Fd-3m", "lattice_lengths_A": [10.784, 10.784, 10.784], "face": "(110)", "cells_in_the_ending": 1, "outer_planes_before_relaxing": "O₂, LaZr at 0.3 Å, O₂ at 0.7 Å, La₂Zr₂O₆ at 2.2 Å (the cut goes through a plane of O₄, and leaves it partly filled, with O₂)", "on_the_relaxed_bare_face": "each element's outermost atom lies at a depth of 0.0 Å for O, 0.2 Å for La and 0.3 Å for Zr", "hse06_gap_eV": 5.55, "r2scan_rvv10_gap_without_spin_orbit_coupling_eV": 4.49, "spin_orbit_coupling_included": true, "bare_ionisation_energy_eV": 6.64, "bare_electron_affinity_eV": 1.1}, "film": {"formula": "Ca2PI", "space_group": "R-3m", "lattice_lengths_A": [4.289, 4.289, 22.14], "face": "(0001)", "cells_in_the_ending": 2, "outer_planes_before_relaxing": "I, Ca₂ at 2.3 Å", "on_the_relaxed_bare_face": "each element's outermost atom lies at a depth of 0.0 Å for I, 2.0 Å for Ca and 3.4 Å for P", "note": "The lattice lengths are the unstrained crystal's, and the bare levels the strained film's.", "hse06_gap_eV": 2.32, "r2scan_rvv10_gap_without_spin_orbit_coupling_eV": 1.91, "spin_orbit_coupling_included": true, "bare_ionisation_energy_eV": 5.42, "bare_electron_affinity_eV": 3.09}, "fit": "10 cells of Ca₂PI(0001) on 2 of La₂Zr₂O₇(110), with [1-100] along [1-10], in 164.5 Å² and 340 atoms; the film is strained by +2.6% and +0.6% in the plane and −1.3% along its normal", "values": {"valence_offset_eV": 0.99, "conduction_offset_eV": -2.23, "work_of_separation_J_per_m2": 0.15, "shortest_distance_across_A": 3.34, "interface_dipole_eV": -0.24, "alignment": "straddling (type I), with the lower conduction edge in Ca₂PI and the higher valence edge in Ca₂PI"}, "standard_errors": {}, "definitions": {"valence_offset_eV": "The film's valence edge less the substrate's.", "conduction_offset_eV": "The film's conduction edge less the substrate's.", "work_of_separation_J_per_m2": "The energy to part the interface into two relaxed slabs, with the film still strained.", "shortest_distance_across_A": "The shortest distance between an atom of the substrate and one of the film.", "interface_dipole_eV": "How far joining raises the film's levels against the substrate's, from where a common vacuum level puts them."}, "search": ["the learned potential PET-MAD, with D3's dispersion, relaxed 32 placings, and has a work of separation of 0.17 J/m² for this one", "La₂Zr₂O₇ ends, before relaxing and in one cell of its face, in O₂, LaZr at 0.3 Å, O₂ at 0.7 Å, La₂Zr₂O₆ at 2.2 Å (the cut goes through a plane of O₄, and leaves it partly filled, with O₂)", "Ca₂PI(0001) is made neutral by a partly filled outer plane, and ends, before relaxing and in 2 cells of its face, in I, Ca₂ at 2.3 Å"], "other_endings": [], "bonding": "shortest distance across 3.34 Å (I–La, the film's atom first); contacts within 1.17 times their covalent radii and 0.7 Å of both atoms' shortest: I–La 1.2 per nm² at 3.34–3.35 Å", "structure": {"cell_A": [[7.625, 0.0, 0.0], [0.0, 21.567, 0.0], [0.0, 0.0, 57.6]], "symbols": "O O La Zr O O La La Zr Zr O O O O O O O O O O La La Zr Zr O O O O La La Zr Zr O O O O O O O O O O La La Zr Zr O O O O La La Zr Zr O O O O O O O O O O La La Zr Zr O O O O La La Zr Zr O O O O O O O O O O La La Zr Zr O O O O La La Zr Zr O O O O O O O O La Zr O O O O La Zr O O La La Zr Zr O O O O O O O O O O La La Zr Zr O O O O La La Zr Zr O O O O O O O O O O La La Zr Zr O O O O La La Zr Zr O O O O O O O O O O La La Zr Zr O O O O La La Zr Zr O O O O O O O O O O La La Zr Zr O O O O La La Zr Zr O O O O O O O O La Zr O O I Ca Ca P P Ca Ca I I Ca Ca P P Ca Ca I I Ca Ca P P Ca Ca I I Ca Ca P P Ca Ca I I Ca Ca P P Ca Ca I I Ca Ca P P Ca Ca I I Ca Ca P P Ca Ca I I Ca Ca P P Ca Ca I I Ca Ca P P Ca Ca I I Ca Ca P P Ca Ca I I Ca Ca P P Ca Ca I I Ca Ca P P Ca Ca I I Ca Ca P P Ca Ca I I Ca Ca P P Ca Ca I I Ca Ca P P Ca Ca I", "substrate_atoms": 220, "positions_from_the_learned_potential_A": [[5.93, 8.13, 6.98], [1.7, 8.14, 6.98], [3.81, 9.62, 7.2], [7.62, 9.26, 7.3], [1.49, 0.01, 7.53], [6.13, 0.01, 7.53], [1.93, 6.74, 8.98], [5.7, 6.74, 8.98], [1.81, 1.2, 9.14], [5.82, 1.2, 9.14], [3.81, 8.34, 9.02], [0.0, 5.55, 9.13], [0.0, 2.13, 9.07], [3.81, 0.68, 8.85], [0.0, 8.57, 9.13], [3.81, 5.23, 9.06], [1.6, 21.53, 10.67], [2.25, 2.71, 10.52], [5.37, 2.71, 10.52], [6.03, 21.53, 10.67], [7.62, 4.05, 10.82], [3.81, 9.31, 11.06], [7.62, 9.36, 11.05], [3.81, 4.12, 10.83], [6.03, 8.11, 11.3], [5.38, 5.39, 11.34], [2.24, 5.39, 11.33], [1.6, 8.11, 11.31], [5.72, 1.35, 12.87], [1.91, 1.35, 12.87], [5.72, 6.74, 12.87], [1.91, 6.74, 12.87], [0.0, 2.7, 12.87], [3.81, 0.0, 12.87], [3.81, 7.63, 12.87], [0.0, 5.85, 12.87], [3.81, 3.16, 12.87], [0.0, 10.32, 12.87], [5.39, 5.39, 14.45], [6.05, 8.09, 14.45], [1.58, 8.09, 14.45], [2.23, 5.39, 14.45], [3.81, 9.44, 14.77], [0.0, 4.04, 14.77], [3.81, 4.04, 14.77], [0.0, 9.44, 14.77], [2.23, 2.7, 15.1], [1.58, 0.0, 15.1], [6.05, 0.0, 15.1], [5.39, 2.7, 15.1], [1.91, 6.74, 16.68], [5.72, 6.74, 16.68], [1.91, 1.35, 16.68], [5.72, 1.35, 16.68], [3.81, 8.09, 16.68], [0.0, 5.39, 16.68], [0.0, 2.23, 16.68], [3.81, 0.46, 16.68], [0.0, 8.55, 16.68], [3.81, 4.93, 16.68], [1.58, 0.0, 18.26], [2.23, 2.7, 18.26], [5.39, 2.7, 18.26], [6.05, 0.0, 18.26], [0.0, 4.04, 18.59], [3.81, 9.44, 18.59], [0.0, 9.44, 18.59], [3.81, 4.04, 18.59], [6.05, 8.09, 18.91], [5.39, 5.39, 18.91], [2.23, 5.39, 18.91], [1.58, 8.09, 18.91], [5.72, 1.35, 20.49], [1.91, 1.35, 20.49], [5.72, 6.74, 20.49], [1.91, 6.74, 20.49], [0.0, 2.7, 20.49], [3.81, 0.0, 20.49], [3.81, 7.63, 20.49], [0.0, 5.85, 20.49], [3.81, 3.16, 20.49], [0.0, 10.32, 20.49], [5.37, 5.39, 22.02], [6.03, 8.11, 22.04], [1.59, 8.12, 22.03], [2.25, 5.4, 22.03], [3.81, 9.31, 22.31], [7.62, 4.06, 22.53], [3.81, 4.11, 22.53], [0.0, 9.36, 22.32], [2.22, 2.72, 22.81], [1.61, 21.54, 22.69], [6.0, 21.53, 22.69], [5.38, 2.71, 22.81], [1.94, 6.7, 24.4], [5.69, 6.72, 24.39], [1.8, 1.23, 24.21], [5.81, 1.21, 24.22], [3.81, 8.27, 24.31], [0.0, 5.52, 24.25], [7.61, 2.16, 24.31], [3.8, 0.83, 24.58], [0.01, 8.54, 24.21], [3.82, 5.19, 24.31], [1.5, 21.57, 25.8], [6.12, 21.51, 25.78], [3.77, 9.57, 26.16], [7.62, 9.23, 26.05], [5.95, 8.09, 26.35], [1.71, 8.11, 26.37], [5.93, 18.92, 6.98], [1.7, 18.92, 6.98], [3.81, 20.41, 7.2], [7.62, 20.04, 7.3], [1.49, 10.79, 7.53], [6.13, 10.79, 7.53], [1.93, 17.53, 8.98], [5.7, 17.53, 8.98], [1.81, 11.99, 9.14], [5.82, 11.98, 9.14], [3.81, 19.12, 9.02], [0.0, 16.33, 9.13], [0.0, 12.92, 9.07], [3.81, 11.46, 8.85], [0.0, 19.35, 9.13], [3.81, 16.01, 9.06], [1.6, 10.75, 10.67], [2.25, 13.49, 10.52], [5.37, 13.5, 10.52], [6.03, 10.75, 10.67], [7.62, 14.84, 10.82], [3.81, 20.1, 11.06], [7.62, 20.14, 11.05], [3.81, 14.9, 10.83], [6.03, 18.89, 11.3], [5.38, 16.17, 11.34], [2.24, 16.17, 11.33], [1.6, 18.89, 11.31], [5.72, 12.13, 12.87], [1.91, 12.13, 12.87], [5.72, 17.52, 12.87], [1.91, 17.52, 12.87], [0.0, 13.48, 12.87], [3.81, 10.78, 12.87], [3.81, 18.41, 12.87], [0.0, 16.64, 12.87], [3.81, 13.94, 12.87], [0.0, 21.11, 12.87], [5.39, 16.18, 14.45], [6.05, 18.87, 14.45], [1.58, 18.87, 14.45], [2.23, 16.18, 14.45], [3.81, 20.22, 14.77], [0.0, 14.83, 14.77], [3.81, 14.83, 14.77], [0.0, 20.22, 14.77], [2.23, 13.48, 15.1], [1.58, 10.78, 15.1], [6.05, 10.78, 15.1], [5.39, 13.48, 15.1], [1.91, 17.52, 16.68], [5.72, 17.52, 16.68], [1.91, 12.13, 16.68], [5.72, 12.13, 16.68], [3.81, 18.87, 16.68], [0.0, 16.18, 16.68], [0.0, 13.02, 16.68], [3.81, 11.25, 16.68], [0.0, 19.33, 16.68], [3.81, 15.71, 16.68], [1.58, 10.78, 18.26], [2.23, 13.48, 18.26], [5.39, 13.48, 18.26], [6.05, 10.78, 18.26], [0.0, 14.83, 18.59], [3.81, 20.22, 18.59], [0.0, 20.22, 18.59], [3.81, 14.83, 18.59], [6.05, 18.87, 18.91], [5.39, 16.18, 18.91], [2.23, 16.18, 18.91], [1.58, 18.87, 18.91], [5.72, 12.13, 20.49], [1.91, 12.13, 20.49], [5.72, 17.52, 20.49], [1.91, 17.52, 20.49], [0.0, 13.48, 20.49], [3.81, 10.78, 20.49], [3.81, 18.41, 20.49], [0.0, 16.64, 20.49], [3.81, 13.94, 20.49], [0.0, 21.11, 20.49], [5.38, 16.17, 22.02], [6.03, 18.9, 22.03], [1.6, 18.9, 22.03], [2.25, 16.18, 22.03], [3.82, 20.08, 22.3], [7.62, 14.83, 22.56], [3.82, 14.9, 22.54], [7.63, 20.16, 22.32], [2.25, 13.5, 22.84], [1.6, 10.75, 22.68], [6.01, 10.75, 22.68], [5.37, 13.5, 22.84], [1.94, 17.53, 24.38], [5.7, 17.53, 24.41], [1.81, 11.98, 24.21], [5.81, 11.97, 24.21], [3.82, 19.14, 24.35], [0.01, 16.32, 24.24], [7.62, 12.91, 24.28], [3.81, 11.45, 24.5], [0.01, 19.34, 24.21], [3.82, 16.01, 24.31], [1.5, 10.76, 25.8], [6.15, 10.75, 25.79], [3.7, 20.49, 26.17], [7.61, 20.0, 26.05], [6.03, 18.8, 26.38], [1.72, 18.93, 26.34], [4.31, 10.77, 50.62], [6.58, 10.76, 48.43], [3.07, 8.61, 48.61], [5.44, 8.61, 47.0], [1.61, 10.77, 47.25], [0.41, 8.61, 45.79], [4.1, 10.76, 45.71], [2.88, 8.61, 43.49], [6.69, 10.77, 43.49], [5.42, 8.61, 41.23], [1.61, 10.77, 41.23], [4.15, 10.77, 39.85], [0.34, 8.61, 39.85], [6.69, 10.77, 38.46], [2.87, 8.61, 38.46], [1.61, 10.77, 36.2], [5.42, 8.61, 36.2], [4.19, 10.75, 34.0], [0.26, 8.59, 33.91], [2.85, 8.6, 32.66], [6.66, 10.77, 32.46], [5.26, 13.0, 31.18], [1.67, 10.78, 31.34], [3.96, 10.88, 29.21], [4.31, 15.08, 50.62], [6.58, 15.08, 48.43], [3.07, 12.92, 48.61], [5.44, 12.92, 47.0], [1.61, 15.08, 47.25], [0.41, 12.92, 45.79], [4.1, 15.08, 45.71], [2.88, 12.93, 43.49], [6.69, 15.08, 43.49], [5.42, 12.93, 41.23], [1.61, 15.08, 41.23], [4.15, 15.08, 39.85], [0.34, 12.93, 39.85], [6.69, 15.08, 38.46], [2.87, 12.93, 38.46], [1.61, 15.08, 36.2], [5.42, 12.93, 36.2], [4.19, 15.09, 34.04], [0.27, 12.92, 33.95], [2.86, 12.93, 32.72], [6.71, 15.09, 32.51], [5.27, 17.19, 31.15], [1.74, 15.08, 31.3], [3.99, 15.08, 29.08], [4.31, 19.4, 50.62], [6.58, 19.39, 48.43], [3.07, 17.24, 48.61], [5.44, 17.23, 47.0], [1.61, 19.39, 47.25], [0.41, 17.24, 45.79], [4.1, 19.39, 45.71], [2.88, 17.24, 43.49], [6.69, 19.4, 43.49], [5.42, 17.24, 41.23], [1.61, 19.4, 41.23], [4.15, 19.4, 39.85], [0.34, 17.24, 39.85], [6.69, 19.4, 38.46], [2.87, 17.24, 38.46], [1.61, 19.4, 36.2], [5.42, 17.24, 36.2], [4.19, 19.4, 34.01], [0.28, 17.24, 33.96], [2.87, 17.24, 32.72], [6.67, 19.4, 32.49], [5.24, 0.0, 31.15], [1.66, 19.39, 31.34], [3.97, 19.34, 29.27], [4.31, 2.14, 50.62], [6.58, 2.13, 48.43], [3.07, 21.55, 48.61], [5.44, 21.55, 47.0], [1.61, 2.14, 47.25], [0.41, 21.55, 45.79], [4.1, 2.14, 45.71], [2.88, 21.55, 43.49], [6.69, 2.14, 43.49], [5.42, 21.55, 41.23], [1.61, 2.14, 41.23], [4.15, 2.14, 39.85], [0.34, 21.55, 39.85], [6.69, 2.14, 38.46], [2.87, 21.55, 38.46], [1.61, 2.14, 36.2], [5.42, 21.55, 36.2], [4.19, 2.16, 33.98], [0.26, 0.01, 33.93], [2.85, 21.56, 32.7], [6.68, 2.16, 32.42], [5.24, 4.31, 31.04], [1.71, 2.12, 31.25], [3.95, 2.04, 28.96], [4.31, 6.45, 50.62], [6.58, 6.45, 48.43], [3.07, 4.3, 48.61], [5.44, 4.29, 47.0], [1.61, 6.45, 47.25], [0.41, 4.29, 45.79], [4.1, 6.45, 45.71], [2.88, 4.3, 43.49], [6.69, 6.46, 43.49], [5.42, 4.3, 41.23], [1.61, 6.46, 41.23], [4.15, 6.46, 39.85], [0.34, 4.3, 39.85], [6.69, 6.46, 38.46], [2.87, 4.3, 38.46], [1.61, 6.46, 36.2], [5.42, 4.3, 36.2], [4.19, 6.44, 33.97], [0.28, 4.31, 33.88], [2.86, 4.3, 32.62], [6.69, 6.45, 32.41], [5.24, 8.58, 31.09], [1.72, 6.47, 31.2], [3.96, 6.47, 28.97]], "relaxed_positions_A": [[5.93, 8.13, 6.98], [1.7, 8.14, 6.98], [3.81, 9.62, 7.2], [7.62, 9.26, 7.3], [1.49, 0.01, 7.53], [6.13, 0.01, 7.53], [1.93, 6.74, 8.98], [5.7, 6.74, 8.98], [1.81, 1.2, 9.14], [5.82, 1.2, 9.14], [3.81, 8.34, 9.02], [0.0, 5.55, 9.13], [0.0, 2.13, 9.07], [3.81, 0.68, 8.85], [0.0, 8.57, 9.13], [3.81, 5.23, 9.06], [1.6, 21.53, 10.67], [2.25, 2.71, 10.52], [5.37, 2.71, 10.52], [6.03, 21.53, 10.67], [7.62, 4.05, 10.82], [3.81, 9.31, 11.06], [7.62, 9.36, 11.05], [3.81, 4.12, 10.83], [6.03, 8.11, 11.3], [5.38, 5.39, 11.34], [2.24, 5.39, 11.33], [1.6, 8.11, 11.31], [5.72, 1.35, 12.87], [1.91, 1.35, 12.87], [5.72, 6.74, 12.87], [1.91, 6.74, 12.87], [0.0, 2.7, 12.87], [3.81, 0.0, 12.87], [3.81, 7.63, 12.87], [0.0, 5.85, 12.87], [3.81, 3.16, 12.87], [0.0, 10.32, 12.87], [5.39, 5.39, 14.45], [6.05, 8.09, 14.45], [1.58, 8.09, 14.45], [2.23, 5.39, 14.45], [3.81, 9.44, 14.77], [0.0, 4.04, 14.77], [3.81, 4.04, 14.77], [0.0, 9.44, 14.77], [2.23, 2.7, 15.1], [1.58, 0.0, 15.1], [6.05, 0.0, 15.1], [5.39, 2.7, 15.1], [1.91, 6.74, 16.68], [5.72, 6.74, 16.68], [1.91, 1.35, 16.68], [5.72, 1.35, 16.68], [3.81, 8.09, 16.68], [0.0, 5.39, 16.68], [0.0, 2.23, 16.68], [3.81, 0.46, 16.68], [0.0, 8.55, 16.68], [3.81, 4.93, 16.68], [1.58, 0.0, 18.26], [2.23, 2.7, 18.26], [5.39, 2.7, 18.26], [6.05, 0.0, 18.26], [0.0, 4.04, 18.59], [3.81, 9.44, 18.59], [0.0, 9.44, 18.59], [3.81, 4.04, 18.59], [6.05, 8.09, 18.91], [5.39, 5.39, 18.91], [2.23, 5.39, 18.91], [1.58, 8.09, 18.91], [5.72, 1.35, 20.49], [1.91, 1.35, 20.49], [5.72, 6.74, 20.49], [1.91, 6.74, 20.49], [0.0, 2.7, 20.49], [3.81, 0.0, 20.49], [3.81, 7.63, 20.49], [0.0, 5.85, 20.49], [3.81, 3.16, 20.49], [0.0, 10.32, 20.49], [5.39, 5.39, 22.05], [6.03, 8.1, 22.05], [1.59, 8.1, 22.05], [2.24, 5.39, 22.05], [3.81, 9.33, 22.33], [7.62, 4.05, 22.53], [3.81, 4.1, 22.53], [0.0, 9.35, 22.31], [2.23, 2.71, 22.82], [1.6, 21.53, 22.71], [6.02, 21.53, 22.71], [5.39, 2.71, 22.82], [1.93, 6.7, 24.38], [5.7, 6.71, 24.37], [1.8, 1.23, 24.22], [5.81, 1.22, 24.23], [3.81, 8.23, 24.32], [0.0, 5.5, 24.28], [7.62, 2.16, 24.32], [3.81, 0.75, 24.53], [0.0, 8.54, 24.22], [3.82, 5.16, 24.32], [1.5, 21.58, 25.83], [6.12, 21.57, 25.83], [3.79, 9.57, 26.14], [7.62, 9.24, 26.04], [5.94, 8.13, 26.38], [1.69, 8.14, 26.39], [5.93, 18.92, 6.98], [1.7, 18.92, 6.98], [3.81, 20.41, 7.2], [7.62, 20.04, 7.3], [1.49, 10.79, 7.53], [6.13, 10.79, 7.53], [1.93, 17.53, 8.98], [5.7, 17.53, 8.98], [1.81, 11.99, 9.14], [5.82, 11.98, 9.14], [3.81, 19.12, 9.02], [0.0, 16.33, 9.13], [0.0, 12.92, 9.07], [3.81, 11.46, 8.85], [0.0, 19.35, 9.13], [3.81, 16.01, 9.06], [1.6, 10.75, 10.67], [2.25, 13.49, 10.52], [5.37, 13.5, 10.52], [6.03, 10.75, 10.67], [7.62, 14.84, 10.82], [3.81, 20.1, 11.06], [7.62, 20.14, 11.05], [3.81, 14.9, 10.83], [6.03, 18.89, 11.3], [5.38, 16.17, 11.34], [2.24, 16.17, 11.33], [1.6, 18.89, 11.31], [5.72, 12.13, 12.87], [1.91, 12.13, 12.87], [5.72, 17.52, 12.87], [1.91, 17.52, 12.87], [0.0, 13.48, 12.87], [3.81, 10.78, 12.87], [3.81, 18.41, 12.87], [0.0, 16.64, 12.87], [3.81, 13.94, 12.87], [0.0, 21.11, 12.87], [5.39, 16.18, 14.45], [6.05, 18.87, 14.45], [1.58, 18.87, 14.45], [2.23, 16.18, 14.45], [3.81, 20.22, 14.77], [0.0, 14.83, 14.77], [3.81, 14.83, 14.77], [0.0, 20.22, 14.77], [2.23, 13.48, 15.1], [1.58, 10.78, 15.1], [6.05, 10.78, 15.1], [5.39, 13.48, 15.1], [1.91, 17.52, 16.68], [5.72, 17.52, 16.68], [1.91, 12.13, 16.68], [5.72, 12.13, 16.68], [3.81, 18.87, 16.68], [0.0, 16.18, 16.68], [0.0, 13.02, 16.68], [3.81, 11.25, 16.68], [0.0, 19.33, 16.68], [3.81, 15.71, 16.68], [1.58, 10.78, 18.26], [2.23, 13.48, 18.26], [5.39, 13.48, 18.26], [6.05, 10.78, 18.26], [0.0, 14.83, 18.59], [3.81, 20.22, 18.59], [0.0, 20.22, 18.59], [3.81, 14.83, 18.59], [6.05, 18.87, 18.91], [5.39, 16.18, 18.91], [2.23, 16.18, 18.91], [1.58, 18.87, 18.91], [5.72, 12.13, 20.49], [1.91, 12.13, 20.49], [5.72, 17.52, 20.49], [1.91, 17.52, 20.49], [0.0, 13.48, 20.49], [3.81, 10.78, 20.49], [3.81, 18.41, 20.49], [0.0, 16.64, 20.49], [3.81, 13.94, 20.49], [0.0, 21.11, 20.49], [5.39, 16.17, 22.04], [6.03, 18.89, 22.05], [1.59, 18.89, 22.05], [2.24, 16.18, 22.05], [3.81, 20.1, 22.31], [7.62, 14.84, 22.54], [3.81, 14.9, 22.54], [7.62, 20.15, 22.31], [2.26, 13.5, 22.85], [1.6, 10.74, 22.69], [6.03, 10.74, 22.69], [5.37, 13.5, 22.85], [1.93, 17.51, 24.38], [5.7, 17.52, 24.39], [1.81, 11.98, 24.22], [5.81, 11.98, 24.21], [3.81, 19.09, 24.34], [0.0, 16.3, 24.28], [7.62, 12.91, 24.28], [3.81, 11.39, 24.46], [0.01, 19.33, 24.22], [3.81, 15.98, 24.31], [1.5, 10.79, 25.84], [6.14, 10.79, 25.83], [3.77, 20.45, 26.15], [7.62, 20.02, 26.04], [5.97, 18.88, 26.38], [1.69, 18.92, 26.39], [4.31, 10.77, 50.66], [6.58, 10.76, 48.46], [3.07, 8.61, 48.64], [5.44, 8.61, 47.04], [1.61, 10.76, 47.28], [0.41, 8.61, 45.83], [4.1, 10.76, 45.74], [2.88, 8.61, 43.52], [6.69, 10.77, 43.52], [5.43, 8.61, 41.26], [1.61, 10.77, 41.26], [4.15, 10.77, 39.88], [0.34, 8.61, 39.88], [6.69, 10.77, 38.5], [2.88, 8.61, 38.5], [1.61, 10.77, 36.24], [5.42, 8.61, 36.24], [4.2, 10.75, 34.0], [0.27, 8.59, 33.92], [2.85, 8.6, 32.69], [6.68, 10.76, 32.48], [5.28, 12.99, 31.18], [1.69, 10.78, 31.34], [3.98, 10.88, 29.23], [4.31, 15.08, 50.66], [6.58, 15.07, 48.46], [3.07, 12.92, 48.64], [5.44, 12.92, 47.04], [1.61, 15.08, 47.28], [0.41, 12.92, 45.83], [4.1, 15.08, 45.74], [2.88, 12.93, 43.52], [6.69, 15.08, 43.52], [5.43, 12.92, 41.26], [1.61, 15.08, 41.26], [4.15, 15.08, 39.88], [0.34, 12.92, 39.88], [6.69, 15.08, 38.5], [2.88, 12.92, 38.5], [1.61, 15.08, 36.24], [5.42, 12.93, 36.24], [4.19, 15.08, 34.05], [0.29, 12.92, 33.96], [2.86, 12.93, 32.73], [6.72, 15.08, 32.53], [5.28, 17.2, 31.18], [1.74, 15.09, 31.31], [4.01, 15.09, 29.1], [4.31, 19.39, 50.66], [6.58, 19.39, 48.46], [3.07, 17.24, 48.64], [5.44, 17.23, 47.04], [1.61, 19.39, 47.28], [0.41, 17.23, 45.83], [4.1, 19.39, 45.74], [2.88, 17.24, 43.52], [6.69, 19.4, 43.52], [5.43, 17.24, 41.26], [1.61, 19.39, 41.26], [4.15, 19.39, 39.88], [0.34, 17.24, 39.88], [6.69, 19.4, 38.5], [2.88, 17.24, 38.5], [1.61, 19.4, 36.24], [5.42, 17.24, 36.24], [4.19, 19.4, 34.02], [0.29, 17.24, 33.98], [2.87, 17.23, 32.74], [6.69, 19.4, 32.52], [5.25, -0.0, 31.15], [1.68, 19.38, 31.36], [3.98, 19.34, 29.29], [4.31, 2.14, 50.66], [6.58, 2.13, 48.46], [3.07, 21.55, 48.64], [5.44, 21.55, 47.04], [1.61, 2.14, 47.28], [0.41, 21.55, 45.83], [4.1, 2.14, 45.74], [2.88, 21.55, 43.52], [6.69, 2.14, 43.52], [5.43, 21.55, 41.26], [1.61, 2.14, 41.26], [4.15, 2.14, 39.88], [0.34, 21.55, 39.88], [6.69, 2.14, 38.5], [2.88, 21.55, 38.5], [1.61, 2.14, 36.24], [5.42, 21.55, 36.24], [4.19, 2.16, 33.99], [0.27, 0.01, 33.94], [2.85, 21.57, 32.72], [6.69, 2.15, 32.45], [5.23, 4.3, 31.05], [1.72, 2.12, 31.25], [3.96, 2.04, 28.99], [4.31, 6.45, 50.66], [6.58, 6.45, 48.46], [3.07, 4.3, 48.64], [5.44, 4.29, 47.04], [1.61, 6.45, 47.28], [0.41, 4.29, 45.83], [4.1, 6.45, 45.74], [2.88, 4.3, 43.52], [6.69, 6.46, 43.52], [5.43, 4.3, 41.26], [1.61, 6.45, 41.26], [4.15, 6.45, 39.88], [0.34, 4.3, 39.88], [6.69, 6.45, 38.5], [2.88, 4.3, 38.5], [1.61, 6.46, 36.24], [5.42, 4.3, 36.24], [4.19, 6.44, 33.98], [0.28, 4.3, 33.9], [2.86, 4.3, 32.65], [6.69, 6.44, 32.45], [5.25, 8.57, 31.1], [1.72, 6.46, 31.23], [3.95, 6.47, 29.03]], "largest_force_eV_per_A": 0.078}, "notes_on_the_results": {"warnings": ["La₂Zr₂O₇'s bare levels, and so the dipole, are those of its partly filled plane, and may be far from a real surface's. So may the line-up, where the crystals hardly bond.", "Ca₂PI's bare levels, and so the dipole, are those of its partly filled plane, and may be far from a real surface's. So may the line-up, where the crystals hardly bond."]}, "run_times": ["structure search with the learned potential PET-MAD and D3 (340 atoms): 656 s on 16 vCPUs (Intel Xeon).", "r²SCAN+rVV10 potentials and edges of a bulk crystal in our DFT code, 2 runs (4 to 22 atoms): 6 to 9 s each on 16 vCPUs (AMD EPYC).", "HSE06 band edges of a bulk crystal in our DFT code (22 atoms): 13 s on 60 vCPUs (AMD EPYC).", "HSE06 band edges of a bulk crystal in our DFT code (4 atoms): 7 s on 16 vCPUs (AMD EPYC).", "r²SCAN+rVV10 relaxation of a slab in our DFT code (340 atoms): 1,689 s on 60 vCPUs (AMD EPYC).", "r²SCAN+rVV10 single point of a slab in our DFT code (340 atoms): 1,671 s on 60 vCPUs (AMD EPYC).", "r²SCAN+rVV10 relaxation of a slab in our DFT code, 2 runs (120 to 220 atoms): 237 to 315 s each on 16 vCPUs (AMD EPYC).", "r²SCAN+rVV10 single point of a slab in our DFT code, 2 runs (120 to 220 atoms): 272 to 431 s each on 16 vCPUs (AMD EPYC)."]}